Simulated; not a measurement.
{"series": "Paramagnetic pairs with an interstitial F in bixbyite In₂O₃, at the charge -1", "what_changes": "its partner (a small v is a vacancy)", "about": "These values are gathered from the members' own records, and the series may have further members that aren't given here. A pair of members is compared in the methods that have both. The methods disagree on it if two put it in opposite orders, each by more than any stated margin, and it's otherwise too close to tell if one is within that margin. Signs are counted likewise. A percentage is null where the mean size is within the margin. Agreement between methods doesn't show that they're right.", "quantities": [{"quantity": "the principal hyperfine coupling of ¹¹⁵In, for the shell and along the axis where it's largest in HSE06, in MHz", "methods_and_checks": ["These are calculated by DFT in VASP, in HSE06, a dielectric-dependent PBE0, r²SCAN and PBEsol, all at HSE06's static structure, with no spin–orbit coupling. Even in the hybrids, a small isotropic part can be off by tens of per cent or more for that reason, as each record's tests on radicals show. Each cell has one k-point. For the same spin density a coupling goes as 1/S. Against measured couplings, HSE06's median error in size was 7% for nuclei other than transition-metal guests' own, which passed our check, and 39% for those, which missed it: d³ and d⁵ ions were too small, and the d⁷ and d⁸ ions of Co, Ni and Cu too large."], "members": [{"member": "F_i, S = 1/2", "HSE06": -98.3, "DD-PBE0": -97.2, "r²SCAN": -102.0, "PBEsol": -105.0}, {"member": "Mg_In, S = 1/2", "note": "on site 1 of In's 2 kinds (6 O at a mean 2.18 Å in the crystal); perhaps not the lowest state", "HSE06": -83.8, "DD-PBE0": -82.5, "r²SCAN": -87.3, "PBEsol": -95.5}, {"member": "N_O, S = 1/2", "note": "perhaps not the lowest state", "HSE06": -207.0, "DD-PBE0": -203.0, "r²SCAN": -210.0, "PBEsol": -205.0}, {"member": "Zn_In, S = 1/2", "note": "on site 1 of In's 2 kinds (6 O at a mean 2.18 Å in the crystal)", "HSE06": -75.7, "DD-PBE0": -74.4, "r²SCAN": -80.5, "PBEsol": -90.0}], "agreement": {"margin": 1.0, "all methods": {"on_each_member's_sign": {"agree": 4, "disagree": 0}, "on_each_pair's_order": {"agree": 6, "disagree": 0}}, "DD-PBE0 against HSE06": {"on_each_member's_sign": {"agree": 4, "disagree": 0}, "on_each_pair's_order": {"agree": 6, "disagree": 0}, "mean_difference": 1.92, "mean_absolute_difference_as_percent_of_the_mean_size": 1.7, "mean_absolute_difference_in_changes_between_members_as_percent_of_their_mean_size": 2.1}, "r²SCAN against HSE06": {"on_each_member's_sign": {"agree": 4, "disagree": 0}, "on_each_pair's_order": {"agree": 6, "disagree": 0}, "mean_difference": -3.75, "mean_absolute_difference_as_percent_of_the_mean_size": 3.2, "mean_absolute_difference_in_changes_between_members_as_percent_of_their_mean_size": 1.4}, "PBEsol against HSE06": {"on_each_member's_sign": {"agree": 4, "disagree": 0}, "on_each_pair's_order": {"agree": 6, "disagree": 0}, "mean_difference": -7.68, "mean_absolute_difference_as_percent_of_the_mean_size": 7.5, "mean_absolute_difference_in_changes_between_members_as_percent_of_their_mean_size": 13.2}}}, {"quantity": "the principal hyperfine coupling of ¹⁷O, for the shell and along the axis where it's largest in HSE06, in MHz", "methods_and_checks": ["These are calculated by DFT in VASP, in HSE06, a dielectric-dependent PBE0, r²SCAN and PBEsol, all at HSE06's static structure, with no spin–orbit coupling. Even in the hybrids, a small isotropic part can be off by tens of per cent or more for that reason, as each record's tests on radicals show. Each cell has one k-point. For the same spin density a coupling goes as 1/S. Against measured couplings, HSE06's median error in size was 7% for nuclei other than transition-metal guests' own, which passed our check, and 39% for those, which missed it: d³ and d⁵ ions were too small, and the d⁷ and d⁸ ions of Co, Ni and Cu too large."], "members": [{"member": "F_i, S = 1/2", "HSE06": -313.0, "DD-PBE0": -310.0, "r²SCAN": -347.0, "PBEsol": -231.0}, {"member": "Mg_In, S = 1/2", "note": "on site 1 of In's 2 kinds (6 O at a mean 2.18 Å in the crystal); perhaps not the lowest state", "HSE06": -311.0, "DD-PBE0": -308.0, "r²SCAN": -349.0, "PBEsol": -240.0}, {"member": "N_O, S = 1/2", "note": "perhaps not the lowest state", "HSE06": -24.9, "DD-PBE0": -24.9, "r²SCAN": -29.1, "PBEsol": -28.1}, {"member": "Zn_In, S = 1/2", "note": "on site 1 of In's 2 kinds (6 O at a mean 2.18 Å in the crystal)", "HSE06": -313.0, "DD-PBE0": -310.0, "r²SCAN": -347.0, "PBEsol": -237.0}], "agreement": {"margin": 1.0, "all methods": {"on_each_member's_sign": {"agree": 4, "disagree": 0}, "on_each_pair's_order": {"agree": 3, "disagree": 2, "too_close_to_tell": 1}}, "DD-PBE0 against HSE06": {"on_each_member's_sign": {"agree": 4, "disagree": 0}, "on_each_pair's_order": {"agree": 5, "disagree": 0, "too_close_to_tell": 1}, "mean_difference": 2.25, "mean_absolute_difference_as_percent_of_the_mean_size": 0.9, "mean_absolute_difference_in_changes_between_members_as_percent_of_their_mean_size": 1.0}, "r²SCAN against HSE06": {"on_each_member's_sign": {"agree": 4, "disagree": 0}, "on_each_pair's_order": {"agree": 3, "disagree": 2, "too_close_to_tell": 1}, "mean_difference": -27.6, "mean_absolute_difference_as_percent_of_the_mean_size": 11.5, "mean_absolute_difference_in_changes_between_members_as_percent_of_their_mean_size": 11.7}, "PBEsol against HSE06": {"on_each_member's_sign": {"agree": 4, "disagree": 0}, "on_each_pair's_order": {"agree": 3, "disagree": 2, "too_close_to_tell": 1}, "mean_difference": 56.5, "mean_absolute_difference_as_percent_of_the_mean_size": 24.1, "mean_absolute_difference_in_changes_between_members_as_percent_of_their_mean_size": 30.1}}}]}